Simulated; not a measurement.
{"property": "local vibrational modes of a defect", "host": "zinc-blende ZnTe", "formula": "ZnTe", "defect": "Al on a site of Zn", "symbol": "Al_Zn", "charge": "+1", "space_group_of_the_host": "F-43m", "series": ["Local modes of an atom on a site of Zn in zinc-blende ZnTe", "Local modes of Al_Zn in zinc-blende ZnTe, by charge", "Local modes of Al_Zn(+1) across hosts"], "method": "Every value is calculated by DFT, and not measured, in the plane-wave PAW program VASP 6.6.1, and is in the meta-GGA r²SCAN unless it's under another method's name. The cell has 64 sites, on the lattice of r²SCAN in our DFT code, with a shifted 2×2×2 k-mesh, a cutoff of 500 eV and the PAW files Al, Te_GW and Zn_GW. Its charge has a uniform background, and its forces no correction for that. Each run began with a rough one in PBEsol, from neutral atoms, whose mismatch in charge can set off a BRMIX warning there. The form and spin that it starts from were the lowest at this charge in HSE06, in a search of many sites, shapes and spins in our DFT code, on an earlier build, in which this charge is stable for some Fermi levels. That leaves out states whose carrier spreads into the host's bands. Such a search misses a lower form in about 4% of cases. r²SCAN relaxed that start, and moved the light atom (Al#1) by ±0.02 Å along three axes. The other force constants began as the perfect supercell's in r²SCAN, with guessed springs for new bonds. Those that a local mode needs were then calculated, by further moves along it, until at least 95% of it lay along calculated moves. That analysis is by our own code. To compare methods, r²SCAN, the screened hybrid HSE06 and the GGAs PBEsol and RPBE were each set to relax the defect in a cell of 64 sites with one k-point, and to move it there along the highest of those modes, up to three (only the highest of a degenerate set), allowing for a small change in their shape. All keep that one lattice. Each method's own would change its values. There is no dispersion term, spin–orbit coupling, temperature or zero-point expansion of the lattice.", "lab_check": "For modes of heavier atoms, r²SCAN passed a check against 45 measured lines in semiconductors, with none in an oxide. It found no mode for one. Its harmonic values of the rest were 2.0% off on average and 9% at worst, and its changes between defects in one host were 8% off, with the right sign in 269 of the 270 that were over 3%. HSE06 was about 2% off, and PBEsol and RPBE 3 to 4% too low. Over both H and heavier atoms, 45 isotope shifts were 4.6% off. Most of the measured lines were read in abstracts, reviews and tables, and no mode in a gap of the host's bands was among them.", "known_error": "No larger cell was tried in this host. In silicon, a cell of this size with this k-mesh mostly gave wavenumbers up to 3% lower than one of 216 sites, and another structure for H beside Pt or Ag. Harder PAW files at 950 eV changed 115 defects' modes by 0.5% on average and 7% at most. Moving every atom changed three defects' by at most 0.2%. A mode near a band's edge can count as local in one cell and not in another, and one can be missed if it's weakly localised, above all in a gap, or if it lies mostly on a displaced neighbour. Under 1,000 cm⁻¹ HSE06's values, which come from its forces, are now and then rough. ", "definitions": "A local mode here lies outside the perfect crystal's phonon bands (over 1% above their top, or in a gap and 2.5% clear of them), and has at least 30% of its kinetic energy on the light atoms and their neighbours. The defect's other atoms may have modes of their own, which are given apart, and only where they were calculated and lie over 2% above the bands. The point group is that of the atoms within about 3 Å of the defect, to 0.05 Å. Modes that it makes degenerate are given as one, at their mean, since the cell's shape and its k-points can split them, and can lower the point group too. Wavenumbers are harmonic unless they're called anharmonic, and are for each element's commonest isotope. Whether a mode shows in infrared absorption or Raman scattering isn't calculated. A light atom's force constants and own wavenumbers are with every other atom held, along its three principal axes, and aren't lines of a spectrum. Its quartiles are those of the wavenumbers among which its kinetic energy along that axis is shared once all atoms move. Inside the host's bands these are rough, since they rest mostly on the perfect crystal's force constants, and are no sharp lines. A small v is a vacancy.", "structure_in_r²SCAN": {"shape": "One Al lies on a 4-fold site of Zn, with 4 Te at 2.65 Å.", "point_group": "Td", "atoms_Å": {"Al#1": "0.000 0.000 0.000", "Te#2": "1.527 -1.527 -1.528", "Te#3": "-1.528 -1.527 1.527", "Te#4": "1.527 1.528 1.527", "Te#5": "-1.528 1.528 -1.527"}, "largest_force_left_eV/Å": 0.005}, "electrons_in_r²SCAN": {"net_spin_μB": 0, "least_gap_within_one_spin_at_the_k_point_eV": 2.42, "energies_of_other_net_spins_above_it_unrelaxed_with_64_sites_and_one_k_point_eV": {"2 μB": 2.37}}, "top_of_the_host's_phonon_bands_in_r²SCAN": "204 cm⁻¹, from the force constants of a perfect cell of 216 sites. Those lack the long-range field of the longest longitudinal optical waves, which may lie higher, or in a gap. Without that field a gap among the optical bands can also close, and a mode in it then isn't listed.", "local_modes": [{"r²SCAN_wavenumber_cm⁻¹": 305, "degeneracy": 3, "split_in_this_cell_into_cm⁻¹": [305, 305, 304], "lies": "50% above the host's phonon bands", "shares_of_its_kinetic_energy": {"Al#1": 0.88, "Te#2": 0.03, "Te#3": 0.03, "Te#4": 0.03, "Te#5": 0.03}, "by_method_with_64_sites_and_one_k_point_cm⁻¹": {"r²SCAN": 304, "HSE06": 311, "PBEsol": 292, "RPBE": 307}, "methods'_range_as_%_of_their_mean": 6.5}], "light_atoms_in_r²SCAN": [{"atom": "Al#1", "neighbours_Å": {"Te#2": 2.645, "Te#3": 2.646, "Te#4": 2.646, "Te#5": 2.646}, "principal_axes": [{"axis": "0.47 -0.45 -0.76", "force_constant_eV/Å²": 8.2, "own_wavenumber_cm⁻¹": 287, "quartiles_cm⁻¹": [300, 300, 300]}, {"axis": "0.71 0.70 0.02", "force_constant_eV/Å²": 8.19, "own_wavenumber_cm⁻¹": 287, "quartiles_cm⁻¹": [300, 300, 300]}, {"axis": "0.52 -0.55 0.65", "force_constant_eV/Å²": 8.18, "own_wavenumber_cm⁻¹": 287, "quartiles_cm⁻¹": [300, 300, 300]}]}], "bonds_by_method_with_64_sites_and_one_k_point_Å": {"mean from Al#1 to Te#2, Te#3, Te#4 and Te#5": {"r²SCAN": 2.646, "HSE06": 2.633, "PBEsol": 2.661, "RPBE": 2.642}}, "host_crystal": {"primitive_cell_Å": ["3.0570 -3.0570 0.0000", "-3.0570 0.0000 -3.0570", "3.0570 3.0570 0.0000"], "supercell_matrices": {"64 sites": [[-2, -4, -2], [-2, 0, 2], [-2, 0, -2]]}}, "run_times": ["r²SCAN relaxation, force constants and local modes, in VASP, in the small cell, on a 2×2×2 k-mesh (64 atoms): 4,832 s on 32 vCPUs (AMD EPYC).", "r²SCAN relaxation and displacements, in VASP, in the small cell (64 atoms): 638 s on 16 vCPUs (AMD EPYC).", "HSE06 relaxation and displacements, in VASP, in the small cell (64 atoms): 1,264 s on 32 vCPUs (Intel Xeon).", "PBEsol relaxation and displacements, in VASP, in the small cell (64 atoms): 392 s on 16 vCPUs (AMD EPYC).", "RPBE relaxation and displacements, in VASP, in the small cell (64 atoms): 312 s on 16 vCPUs (AMD EPYC).", "r²SCAN single point at another spin, in VASP, in the small cell (64 atoms): 147 s on 32 vCPUs (AMD EPYC)."]}